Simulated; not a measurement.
{"formula": "Ti2Mn3Si4", "space_group": "Cmce", "property": "magnetic ground state among collinear orders", "method": {"name": "r²SCAN", "program": "dft", "known_error": "On metals of V to Ni other than oxides and halides in our tests, it told rightly whether a magnet has a net moment or is an antiferromagnet in 82 of 96, made strong magnets' net moments 14% too large on average, and gave moments to 13 of 22 that have no magnetic order. Its competing phases and elements may have used any of our builds. Put on one zero, their energies agreed within 0.13 meV per atom in nine of ten, but about one magnetic run in fifty ended in another state."}, "notes": ["The moments are spins alone, and a site's is that within a sphere whose radius is about 0.4 of its atom's shortest bond.", "A label such as Mn1 counts that element's sites, in the structure's order.", "Moments that are too large can reverse the polarisation's sign, as they do in iron.", "In our tests r²SCAN made most magnetic metals' net moments too large, a few by over half. A weak moment can be several times too large, and even a large one may not be real."], "caution": "Some of these results are doubtful; see the notes after them.", "values": {"magnetic_order": "ferrimagnetic", "kind_of_order_is_decided_in_this_method": true, "net_moment_μB_per_formula_unit": 3.75, "magnetisation_T": 0.37, "site_moments_μB": {"Ti": -0.07, "Mn1": -1.06, "Mn2": 2.55, "Si2": -0.08}, "spin_polarisation_at_fermi_level_percent": -2, "list_of_orders": [{"order": "the ground state's order (spins opposed in none of the Mn2–Mn2 pairs at 2.52 Å, none at 3.31 Å, all of the Mn1–Mn2 pairs at 3.98 Å and none of the Mn1–Mn1 pairs at 4.14 Å)", "energy_meV_per_magnetic_atom": 0}, {"order": "spins opposed in none of the Mn2–Mn2 pairs at 2.52 Å, none at 3.31 Å, half of the Mn1–Mn2 pairs at 3.98 Å and all of the Mn1–Mn1 pairs at 4.14 Å", "energy_meV_per_magnetic_atom": 12.6}, {"order": "spins opposed in none of the Mn2–Mn2 pairs at 2.52 Å, all at 3.31 Å, all of the Mn1–Mn2 pairs at 3.98 Å and none of the Mn1–Mn1 pairs at 4.14 Å", "energy_meV_per_magnetic_atom": 21}, {"order": "spins opposed in all of the Mn2–Mn2 pairs at 2.52 Å, none at 3.31 Å, half of the Mn1–Mn2 pairs at 3.98 Å and none of the Mn1–Mn1 pairs at 4.14 Å", "energy_meV_per_magnetic_atom": 72}]}, "structure": {"cell": {"a": 5.045, "b": 14.377, "c": 6.574}, "sites": [["Ti", "8f", 0, 0.0908, 0.3854], ["Mn", "4a", 0, 0, 0], ["Mn", "8e", 0.25, 0.2638, 0.25], ["Si", "8e", 0.25, 0.4336, 0.25], ["Si", "8f", 0, 0.164, 0.0248]], "relaxed_in": "r²SCAN", "starting_structure": "a guess, made by putting other elements into a known structure and scaling its cell"}, "ground_state": {"method": "r²SCAN", "program": "dft", "energy_above_hull_meV_per_atom": 131}, "notes_on_the_results": {"notes": ["By their coarse meshes of k-points, the list's energies can be several meV off.", "The polarisation is averaged over about 0.1 eV, and is negative since it favours the minority spin.", "Spins are parallel out to 3.31 Å, and opposed in all of the Mn1–Mn2 pairs at 3.98 Å and in none of the Mn1–Mn1 pairs at 4.14 Å.", "This is the lowest state found from 25 collinear starts. The list's distances and energies, per Mn, are from rougher runs with fewer k-points, on the structure relaxed from parallel spins. Some spins of a parallel start turned over by themselves, so there is no relaxed parallel state to compare with. The list leaves out further states, from +29 up."]}}